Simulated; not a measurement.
{"property": "cleavage with guests", "host": "MoSi2", "host_structure": "C11b", "plane": "(0 0 1)", "guest": "B between sites", "coverage": "2.44 per nm², which is 1 in 4 of the plane's own cells", "series": ["The cleavage of C11b MoSi2 on (0 0 1), with guests between sites, 1 in 4 cells", "The cleavage of C11b MoSi2 on (0 0 1), with B between sites"], "definition": "The guests lie in an ordered sheet at the cut. The work of separation is the energy to part the crystal at a cut, per unit area, and so is the sum of the two new faces' energies. The rigid one moves the two sides apart with no atom relaxed, and the traction is its slope with the opening. The relaxed work's change for each guest is the guest's energy on the new face less that in the crystal, which is the segregation energy in Rice and Wang's theory of embrittlement. A negative one weakens the crystal. The number of guests is fixed, as in a fast fracture, and every cell is neutral. The relaxed work takes them from their lowest form in the crystal to their lowest on a face, and the rigid one parts the crystal as it has relaxed around them. The rigid values are those of one cut. The cut one layer further along, or one that leaves the guests on the other half, can be weaker. Other defects of the same atoms in the crystal, such as a guest on a host atom's site, with that atom pushed out, weren't searched, and may be lower. The z axis is the plane's normal, so a slab's upper face is (0 0 1).", "method": "r²SCAN in VASP 6.6.1 (a patched build), on 36 sites that are 11.7 Å thick, in a cell of 6.40 × 6.40 Å, with about 12.5 Å of vacuum once they're apart. The learned potential PET-MAD ranked the plane's cuts, of which r²SCAN's lowest was taken, and searched the clean faces for a reconstruction in this cell. It then relaxed the guest from a grid over the faces and from just under them, and from the crystal's empty spheres near the cut, in 131 relaxations. r²SCAN relaxed the lowest forms, and every value and structure here is DFT's. In the crystal the plane's lattice and the cell's lean were held, and its height relaxed on the coarser mesh, so the traction at no opening isn't quite zero. The guest was given no moment of its own in its relaxations. In the guest's relaxations, the host's own atoms were given moments only on a face whose clean form has some. Proposed forms in which a layer peels off were left out, since in a metastable crystal they begin another phase. So were clean faces on which the search's heat or hard shakes had put an atom on another element's site, or sunk one metal below another, which takes diffusion. The slab's middle, with 12 of its atoms, was held as in the crystal. The rest was relaxed on 16 k-points, and the energy is on 49 k-points, with Methfessel–Paxton smearing of 0.2 eV and, where its faces differ, a dipole correction. A relaxation had that only if the slab has a gap and its two vacuum levels differ by over 1 eV. The closed cell has the same points in the plane, and its cut was opened by lengthening its third vector, with fewer points along that as it opens, which can move the curve's tail by up to 3% of the work. All values are from plane waves to 600 eV and the PAW datasets Mo_sv_GW, Si and B_GW. Stresses were corrected for the basis's Pulay stress. Moments, parallel on each face, were tried on any d elements among the atoms that lose bonds. A magnetic state is given if it's over 4 meV lower, so where moments are just setting in, a traction can be too high by a few per cent of the peak. PBEsol, RPBE and r²SCAN+rVV10 repeated the key energies, and the traction at r²SCAN's peak, as single points on its structures, strained to their own lattices, but for r²SCAN+rVV10, which is on r²SCAN's. The other functionals had the starting moments of r²SCAN's magnetic states, and tried no others. Bader's charges are from critic2. Neighbours are listed out to 3.14 Å, or to 1.22 times the nearest one's distance if that is more, and gaps are those on the k-mesh. There is no spin–orbit coupling, zero-point motion or temperature.", "known_errors": "Values of this sort haven't been checked against measurements. In a few tests, a finer k-mesh, a thicker slab or single points in a second code, our DFT code, moved a guest's change in the relaxed work by about 0.01 eV, or under 1% of its cell's work. A harder search of 9 random cases moved none by over 0.01 eV. Those forms are included, but a face, or a guest on a site, may have a lower one too. The changes in the rigid work and the traction depend far more on the guest's form, and on how it lies to the cut: with N in AlN, two equally low forms give the first as 0.0 and −1.0 eV. ", "change_in_the_relaxed_work_eV_per_guest": {"r2SCAN": -2.47, "PBEsol": -2.36, "RPBE": -2.28, "r2SCAN+rVV10": -2.45}, "agreement_on_that_change": "The methods agree on the sign. They span 0.19 eV, or 8% of their mean size.", "change_in_the_relaxed_work_percent": {"r2SCAN": -19.6, "PBEsol": -17.6, "RPBE": -20.1, "r2SCAN+rVV10": -17.5}, "change_in_the_rigid_work_eV_per_guest": {"r2SCAN": -1.87, "PBEsol": -1.76, "RPBE": -1.68, "r2SCAN+rVV10": -1.85}, "change_in_the_peak_traction_percent": {"r2SCAN": -8.9, "PBEsol": -8.6, "RPBE": -8.9, "r2SCAN+rVV10": -8.7}, "agreement_on_the_traction's_change": "The methods agree on the sign. They span 0.3 percentage points, or 3% of their mean size.", "relaxed_work_of_separation_J_per_m2": {"with_guests": {"r2SCAN": 3.96, "PBEsol": 4.35, "RPBE": 3.47, "r2SCAN+rVV10": 4.52}, "clean": {"r2SCAN": 4.93, "PBEsol": 5.27, "RPBE": 4.35, "r2SCAN+rVV10": 5.48}}, "peak_traction_GPa": {"with_guests": {"r2SCAN": 32.2, "PBEsol": 32.7, "RPBE": 29.3, "r2SCAN+rVV10": 33.2}, "clean": {"r2SCAN": 35.4, "PBEsol": 35.8, "RPBE": 32.2, "r2SCAN+rVV10": 36.3}}, "cut": {"bonds_broken_in_the_cell": "8 Mo–Si of 2.62 Å, 16 Si–Si of 2.63 Å", "outermost_atoms": "4 Si on both faces", "gap_between_its_atomic_planes_ang": 1.33}, "perfect_crystal_r2SCAN": {"space_group": "I4/mmm (139)", "conventional_cell_to_which_the_indices_refer": {"a_ang": 3.202, "c_ang": 7.817}, "atoms": [{"element": "Si", "neighbours_ang": "1 Si at 2.575, 4 Mo at 2.605, 1 Mo at 2.621, 4 Si at 2.628", "bader_charge_e": -0.05}, {"element": "Mo", "neighbours_ang": "8 Si at 2.605, 2 Si at 2.621", "bader_charge_e": 0.09}]}, "guest_in_the_crystal_r2SCAN": {"distance_from_the_cut's_middle_ang": 0.0, "neighbours_ang": "4 Si at 1.967, 4 Mo at 2.522", "bader_charge_e": -2.29, "expansion_along_the_normal_ang": 0.04, "starts_on_the_coarser_mesh": [{"start": "one of the search's", "ended": "as the one given"}, {"start": "a shake of the best", "energy_eV": 0.0}], "structure": {"cell_ang": [[6.404, 0.0, 0.0], [0.0, 6.404, 0.0], [-1.601, -1.601, 11.762]], "atoms_ang": ["Si 0.002 -0.224 0.724", "Mo 1.614 -1.601 1.972", "Si -0.001 0.016 3.279", "Si 1.609 -1.596 4.592", "Mo 3.202 -3.200 5.877", "Si 1.598 -1.606 7.161", "Si 3.238 -3.201 8.484", "Mo 4.804 -4.789 9.819", "Si 3.178 -3.200 11.071", "Si -0.001 3.431 0.723", "Mo 1.613 1.604 1.934", "Si 0.002 3.188 3.279", "Si 1.606 1.601 4.583", "Mo 3.204 0.003 5.878", "Si 1.601 1.610 7.161", "Si 3.219 0.001 8.474", "Mo 4.803 -1.611 9.820", "Si 2.976 0.004 11.030", "Si 3.203 -0.022 0.682", "Mo 4.792 -1.597 1.973", "Si 3.199 0.039 3.270", "Si 4.796 -1.599 4.592", "Mo 6.404 -3.201 5.875", "Si 4.806 -1.603 7.170", "Si 6.368 -3.197 8.483", "Mo 8.004 -4.789 9.780", "Si 6.428 -3.200 11.071", "Si 3.203 3.229 0.682", "Mo 4.792 1.602 1.934", "Si 3.204 3.169 3.269", "Si 4.801 1.604 4.583", "Mo 6.402 0.004 5.877", "Si 4.803 1.606 7.170", "Si 6.391 0.004 8.474", "Mo 8.008 -1.611 9.781", "Si 6.630 0.000 11.029", "B 0.000 1.604 -0.005"]}}, "guest_on_a_face_r2SCAN": {"face": "upper", "height_over_the_host's_outermost_atom_ang": 0.38, "neighbours_ang": "2 Si at 1.864, 2 Mo at 2.329", "bader_charge_e": -1.66, "work_function_eV": {"upper_face": 4.67, "lower_face": 4.61}, "starts_on_the_coarser_mesh": [{"start": "one of the search's", "ended": "as the one given"}, {"start": "a shake of the best", "energy_eV": 0.0}], "structure": {"cell_ang": [[6.404, 0.0, 0.0], [0.0, 6.404, 0.0], [0.0, 0.0, 22.9]], "atoms_ang": ["Si 0.000 0.000 6.359", "Mo 1.602 -1.601 7.570", "Si 0.001 0.000 8.848", "Si 1.602 -1.601 10.159", "Mo 3.203 -3.203 11.446", "Si 1.602 -1.601 12.734", "Si 3.189 -3.203 14.046", "Mo 4.804 -4.805 15.331", "Si 3.262 -3.203 16.516", "Si 0.001 3.202 6.363", "Mo 1.602 1.600 7.570", "Si 0.002 3.202 8.851", "Si 1.602 1.601 10.159", "Mo 3.203 0.000 11.446", "Si 1.602 1.601 12.734", "Si 3.209 0.000 14.065", "Mo 4.804 -1.600 15.331", "Si 3.427 0.000 16.678", "Si 3.204 0.000 6.359", "Mo 4.804 -1.601 7.571", "Si 3.203 0.000 8.848", "Si 4.804 -1.601 10.159", "Mo 6.405 -3.203 11.446", "Si 4.804 -1.601 12.734", "Si 6.419 -3.203 14.046", "Mo 8.006 -4.815 15.356", "Si 6.346 -3.203 16.516", "Si 3.203 3.202 6.363", "Mo 4.804 1.600 7.571", "Si 3.202 3.202 8.851", "Si 4.804 1.601 10.159", "Mo 6.405 0.000 11.446", "Si 4.804 1.601 12.734", "Si 6.399 0.000 14.065", "Mo 8.006 -1.590 15.356", "Si 6.181 0.000 16.678", "B 1.602 0.000 17.059"]}}, "clean_slab_r2SCAN": {"work_function_eV": 4.6, "largest_move_from_the_crystal's_sites_ang": 0.11}, "rigid_opening_with_guests_r2SCAN": {"columns": ["opening_ang", "energy_J_per_m2", "traction_GPa"], "rows": ["0 | 0.0 | -0.24", "0.25 | 0.365 | 25.2", "0.45 | 0.949 | 31.7", "0.53 | 1.205 | 32.2", "0.65 | 1.589 | 31.5", "0.9 | 2.323 | 26.7", "1.4 | 3.327 | 13.7", "2.2 | 3.966 | 4.35", "apart | 4.307 | –"]}, "rigid_opening_clean_r2SCAN": {"columns": ["opening_ang", "energy_J_per_m2", "traction_GPa"], "rows": ["0 | 0.0 | 0.0", "0.25 | 0.401 | 27.4", "0.45 | 1.034 | 34.5", "0.58 | 1.489 | 35.4", "0.65 | 1.736 | 35.1", "0.9 | 2.577 | 31.8", "1.4 | 3.857 | 18.7", "2.2 | 4.687 | 5.09", "apart | 5.039 | –"]}, "run_times": ["r²SCAN relaxation of the crystal, in VASP (3 atoms): 440 s on 16 vCPUs (AMD EPYC).", "a search of cuts and their faces on the learned potential PET-MAD (9 atoms): 59 s on 16 vCPUs (Intel Xeon).", "r²SCAN relaxation of a slab, in VASP (9 atoms): 159 s on 16 vCPUs (Intel Xeon).", "r²SCAN trial of moments, in VASP (9 atoms): 284 s on 16 vCPUs (AMD EPYC).", "r²SCAN relaxation of a slab, from a shake, in VASP (9 atoms): 330 s on 16 vCPUs (AMD EPYC).", "a search of faces in a wider cell on the learned potential PET-MAD (36 atoms): 459 s on 16 vCPUs (AMD EPYC).", "r²SCAN relaxation of a slab, in VASP, 2 runs (36 to 37 atoms): 299 to 1,369 s each on 32 vCPUs (AMD EPYC).", "r²SCAN trial of moments, in VASP (36 atoms): 1,728 s on 32 vCPUs (AMD EPYC).", "r²SCAN relaxation of a slab, from a shake, in VASP, 2 runs (36 to 37 atoms): 1,895 to 1,919 s each on 32 vCPUs (AMD EPYC).", "a search of a guest's sites on the learned potential PET-MAD (36 atoms): 64 s on 16 vCPUs (Intel Xeon).", "r²SCAN single point of the closed cell, in VASP, 3 runs (36 to 37 atoms): 225 to 661 s each on 32 vCPUs (AMD EPYC, Intel Xeon).", "r²SCAN single point of a slab, in VASP, 4 runs (36 to 37 atoms): 482 to 4,300 s each on 32 vCPUs (AMD EPYC, Intel Xeon).", "r²SCAN single point of a partly opened cut, in VASP, 14 runs (36 to 37 atoms): 621 to 4,670 s each on 32 vCPUs (AMD EPYC, Intel Xeon).", "PBEsol relaxation of the crystal, in VASP (3 atoms): 74 s on 16 vCPUs (AMD EPYC).", "PBEsol single point of the closed cell, in VASP, 2 runs (36 to 37 atoms): 318 to 348 s each on 32 vCPUs (AMD EPYC).", "PBEsol single point of a slab, in VASP, 4 runs (36 to 37 atoms): 273 to 920 s each on 32 vCPUs (AMD EPYC).", "PBEsol single point of a partly opened cut, in VASP, 2 runs (36 to 37 atoms): 374 to 948 s each on 32 vCPUs (AMD EPYC).", "RPBE relaxation of the crystal, in VASP (3 atoms): 117 s on 16 vCPUs (AMD EPYC).", "RPBE single point of the closed cell, in VASP, 2 runs (36 to 37 atoms): 337 to 411 s each on 32 vCPUs (AMD EPYC).", "RPBE single point of a slab, in VASP, 4 runs (36 to 37 atoms): 384 to 1,049 s each on 32 vCPUs (AMD EPYC, Intel Xeon).", "RPBE single point of a partly opened cut, in VASP, 2 runs (36 to 37 atoms): 376 to 986 s each on 32 vCPUs (AMD EPYC, Intel Xeon).", "r²SCAN+rVV10 single point of the closed cell, in VASP, 2 runs (36 to 37 atoms): 371 to 484 s each on 32 vCPUs (AMD EPYC).", "r²SCAN+rVV10 single point of a slab, in VASP, 4 runs (36 to 37 atoms): 496 to 3,201 s each on 32 vCPUs (AMD EPYC, Intel Xeon).", "r²SCAN+rVV10 single point of a partly opened cut, in VASP, 2 runs (36 to 37 atoms): 861 to 942 s each on 32 vCPUs (AMD EPYC).", "a search of a guest's sites under the faces on the learned potential PET-MAD (36 atoms): 34 s on 16 vCPUs (Intel Xeon).", "a search of a guest's sites in the crystal on the learned potential PET-MAD (36 atoms): 78 s on 16 vCPUs (Intel Xeon).", "r²SCAN relaxation of the crystal with its guest, in VASP (37 atoms): 1,679 s on 32 vCPUs (AMD EPYC).", "r²SCAN relaxation of the crystal with its guest, from a shake, in VASP (37 atoms): 1,453 s on 32 vCPUs (AMD EPYC)."]}